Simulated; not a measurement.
{"material": "C2/m TaSb₂(10-1) on P3₁21 GeO₂(10-11)", "family": "metals on semiconductors and insulators", "design": {"substrate": "GeO2 P3_121", "film": "TaSb2", "fit": 1}, "method": "One abrupt interface between two stoichiometric slabs in vacuum, at 0 K, with the film strained to the substrate. Indices are on the axes of each space group's standard setting. Each crystal was relaxed beforehand in r²SCAN+rVV10 in VASP. The learned potential PET-MAD ranked its faces and endings, and with D3 chose the arrangement, and but for magnetic metals and some other magnets set the film's thinning and inner displacements and each slab's far face, which DFT holds as they are. r²SCAN+rVV10 in our DFT code (PAW, 480 eV, dipole correction) relaxed up to 6 Å on each side of the interface, and the same atoms of each slab alone, for up to three pairs of endings. The values are those of the pair with the highest work of separation less the cost of its two cuts, which is the potential's less what the bare slabs gain in DFT. That pair's bare substrate is then looked up in a table, made once beforehand, of the slabs that this library's calculations relaxed for the same cut of that face. The lowest in the same cell and on the same k-mesh is taken, unless one on another mesh, or in a smaller cell that tiles this one, is clearly lower. Any with more paired anions is passed over. The table's slab is run as it stands, in this cell and on this k-mesh, and here it's 0.22 J/m² lower than the search's own. So the work of separation, the substrate's bare levels and the dipole are that slab's. The bare film is the search's own, and may not be its lowest. The field that carries the joined cell's band edges to the interface is still fitted with the search's own slab. Band edges are those of the unstrained bulk crystals in HSE06, plus any spin–orbit shift, lined up by the atoms' potentials in each slab's middle, and followed to the interface along any field there. The spin–orbit shifts of GeO₂ are from r²SCAN in VASP.", "check_against_measurements": {"summary": "The barriers were compared with published measurements on 249 pairs, whatever face was measured and with a pair's two barriers related by its measured gap, and were 0.45 eV off for electrons and 0.53 for holes (root mean square), with the largest misses on wide gaps. Their differences between two substrates under one metal beat predicting none, though for electrons only narrowly without the gaps of over 5 eV, but those between two metals on one substrate didn't: they were 0.44 eV off against 0.38, though 70% of those measured at 0.2 eV or more had the right sign. The works were compared with those of 62 pairs, mostly from liquid drops on ceramics or glass and then raised by 28% (the median by which the solid metals' calculated surface energies exceed their liquids' measured surface tensions), and were 0.76 J/m² too high on average, most of all on nitrides, SiC and diamond, and their differences were worse than predicting none (1.04 against 0.54 J/m²). The dipole is unchecked. Where two metals' barriers were calculated to differ by 0.65 eV or more, the measured difference was typically a third of that, so a ranking of metals is the calculation's, and may not hold in real contacts. The 25 electron barriers that were calculated at 0.6 eV or less, with 1.5 eV or more for holes, were 0.5 eV too low on average. About a fifth of the library was added after this comparison: most of its magnets, ordered alloys and semimetals, every crystal of over 24 atoms, and those with Pr, Nd or a noble gas. Eleven electron barriers with those metals, seven of them Cr's, were then 0.77 eV off, or 0.43 without Cr on BN, which was 2.2 eV too low. Three more were stopped unfinished.", "properties": {"electron barrier": {"bar": "missed, with an error in a change of substrate of 0.63 eV, against a bar of 0.40 and 1.31 for predicting no change", "least_change_taken_as_resolved": "0.65 eV"}, "hole barrier": {"bar": "missed, with an error in a change of substrate of 0.80 eV, against a bar of 0.40 and 1.71 for predicting no change", "least_change_taken_as_resolved": "0.8 eV"}}, "failed": {"a barrier's change between two metals on one substrate": "an error of 0.44 eV, against a bar of 0.40 and 0.38 for predicting no change", "work of separation": "an error in a change of 1.04 J/m², against a bar of 0.45 and 0.54 for predicting no change"}}, "known_limit": "Against measurements of liquid metals on crystals with a gap, this method's works of separation did worse than predicting no change. They are those of ideal, clean faces, and can be many times the measured ones, above all on diamond, SiC and nitrides.", "warnings": ["Nothing tests how far the two crystals would react in time, or whether this interface could be grown. Other faces, endings or oxygen contents can give very different values."], "caution": "Some of these results are doubtful; see the notes after them.", "substrate": {"formula": "GeO2", "space_group": "P3_121", "lattice_lengths_A": [4.927, 4.927, 5.651], "face": "(10-11)", "cells_in_the_ending": 1, "outer_planes_before_relaxing": "O, GeO at 0.9 Å, GeO₂ at 1.3 Å, GeO at 1.8 Å", "on_the_relaxed_bare_face": "each element's outermost atom lies at a depth of 0.0 Å for O and 1.1 Å for Ge", "hse06_gap_eV": 5.43, "r2scan_rvv10_gap_without_spin_orbit_coupling_eV": 4.14, "spin_orbit_coupling_included": true, "bare_ionisation_energy_eV": 9.53, "bare_electron_affinity_eV": 4.1}, "film": {"formula": "TaSb2", "space_group": "C2/m", "lattice_lengths_A": [10.245, 3.672, 8.328], "face": "(10-1)", "cells_in_the_ending": 1, "outer_planes_before_relaxing": "Sb, Sb at 0.7 Å, Ta at 1.3 Å, Ta at 1.9 Å", "on_the_relaxed_bare_face": "each element's outermost atom lies at a depth of 0.0 Å for Sb and 1.4 Å for Ta", "note": "The lattice lengths are the unstrained crystal's, and the bare levels the strained film's.", "bare_work_function_eV": 4.93}, "fit": "2 cells of TaSb₂(10-1) on 2 of GeO₂(10-11), with [010] along [2-1-1-3], in 69.8 Å² and 144 atoms; the film is strained by +3.8% and −2.3% in the plane and +0.1% along its normal", "values": {"electron_barrier_eV": 1.43, "hole_barrier_eV": 4.0, "work_of_separation_J_per_m2": 0.65, "shortest_distance_across_A": 1.99, "interface_dipole_eV": -0.6}, "standard_errors": {"electron_barrier_eV": 0.07, "hole_barrier_eV": 0.07, "interface_dipole_eV": 0.07}, "definitions": {"electron_barrier_eV": "The substrate's conduction edge less the Fermi level.", "hole_barrier_eV": "The Fermi level less the substrate's valence edge.", "work_of_separation_J_per_m2": "The energy to part the interface into two relaxed slabs, with the film still strained.", "shortest_distance_across_A": "The shortest distance between an atom of the substrate and one of the film.", "interface_dipole_eV": "How far joining raises the film's levels against the substrate's, from where a common vacuum level puts them.", "standard_errors": "Rough allowances for tied endings, a field in a slab, charge in r²SCAN's bands or a semimetal's gap on the k-mesh. They aren't statistical, and leave out the method's own error."}, "search": ["the learned potential PET-MAD, with D3's dispersion, relaxed 32 placings, and has a work of separation of 1.03 J/m² for this one, against its own bare slabs", "GeO₂ ends, before relaxing and in one cell of its face, in O, GeO at 0.9 Å, GeO₂ at 1.3 Å, GeO at 1.8 Å", "TaSb₂ ends, before relaxing and in one cell of its face, in Sb, Sb at 0.7 Å, Ta at 1.3 Å, Ta at 1.9 Å"], "other_endings": [], "bonding": "shortest distance across 1.99 Å (Ta–O, the film's atom first); contacts within 1.17 times their covalent radii and 0.7 Å of both atoms' shortest: Ta–O 1.4 per nm² at 1.99 Å, Sb–O 1.4 per nm² at 2.05 Å, Sb–Ge 2.9 per nm² at 2.59–2.72 Å", "structure": {"cell_A": [[2.464, 7.081, 0.0], [-9.855, 0.0, 0.0], [0.0, 0.0, 46.08]], "symbols": "O O Ge O Ge O Ge O O O O Ge O Ge O Ge O O O O Ge O Ge O Ge O O O O Ge O Ge O Ge O O O O Ge O Ge O Ge O O O O Ge O Ge O Ge O O O O Ge O Ge O Ge O O O O Ge O Ge O Ge O O O O Ge O Ge O Ge O O O O Ge O Ge O Ge O O O O Ge O Ge O Ge O O O O Ge O Ge O Ge O O Sb Sb Ta Ta Sb Sb Sb Sb Ta Ta Sb Sb Sb Sb Ta Ta Sb Sb Sb Sb Ta Ta Sb Sb Sb Sb Ta Ta Sb Sb Sb Sb Ta Ta Sb Sb", "substrate_atoms": 108, "positions_from_the_learned_potential_A": [[-3.4, 1.93, 7.06], [-5.37, 4.03, 7.77], [1.49, 7.06, 9.16], [-2.61, 5.78, 8.36], [-4.32, 2.66, 8.21], [-5.11, 6.81, 8.9], [-5.93, 5.26, 8.81], [-0.54, 1.62, 9.22], [-3.53, 3.35, 9.7], [-5.96, 4.8, 10.52], [-3.12, 6.72, 11.11], [-3.77, 2.75, 11.29], [-2.92, 1.22, 11.59], [-2.12, 5.28, 11.75], [-5.35, 2.46, 11.98], [-1.31, 1.0, 12.18], [-3.2, 4.05, 12.32], [-6.1, 5.78, 13.11], [-1.17, 0.46, 13.82], [-3.2, 2.19, 14.61], [-6.29, 5.3, 14.78], [-5.49, 3.77, 15.07], [-2.2, 0.87, 15.17], [-3.02, 5.05, 15.26], [-3.83, 3.52, 15.55], [-5.66, 6.62, 15.73], [-1.17, 1.27, 16.51], [-3.63, 3.04, 17.22], [-5.66, 4.77, 18.01], [-1.36, 0.79, 18.19], [-3.02, 6.34, 18.48], [-4.66, 3.44, 18.57], [-3.02, 0.54, 18.67], [-6.29, 6.09, 18.96], [-0.74, 2.12, 19.13], [-3.63, 3.85, 19.92], [-6.1, 5.61, 20.63], [-0.69, 0.3, 21.46], [-3.8, 3.36, 21.59], [-2.99, 1.84, 21.91], [-2.19, 6.01, 21.99], [-5.43, 3.12, 22.15], [-1.33, 1.62, 22.39], [-3.14, 4.66, 22.55], [-5.91, 6.38, 23.22], [-1.15, 1.13, 24.05], [-3.16, 2.76, 25.12], [-6.17, 5.88, 24.86], [-5.46, 4.36, 25.34], [-2.07, 1.43, 25.5], [-3.02, 5.59, 25.64], [-3.86, 4.06, 26.06], [-3.09, 0.09, 26.03], [-0.96, 1.86, 26.77], [-8.33, 1.93, 7.06], [-0.45, 4.03, 7.77], [-3.44, 7.06, 9.16], [-7.54, 5.78, 8.36], [0.6, 2.66, 8.21], [-0.18, 6.81, 8.9], [-1.0, 5.26, 8.81], [-5.46, 1.62, 9.22], [-8.45, 3.35, 9.7], [-1.03, 4.8, 10.52], [1.8, 6.72, 11.11], [-8.7, 2.75, 11.29], [-7.85, 1.22, 11.59], [-7.05, 5.28, 11.75], [-0.42, 2.46, 11.98], [-6.24, 1.0, 12.18], [-8.13, 4.05, 12.32], [-1.17, 5.78, 13.11], [-6.1, 0.46, 13.82], [-8.13, 2.19, 14.61], [-1.36, 5.3, 14.78], [-0.56, 3.77, 15.07], [-7.13, 0.87, 15.17], [-7.95, 5.05, 15.26], [1.1, 3.52, 15.55], [-0.74, 6.62, 15.73], [-6.1, 1.27, 16.51], [-8.56, 3.04, 17.22], [-0.74, 4.77, 18.01], [-6.29, 0.79, 18.19], [1.91, 6.34, 18.48], [0.26, 3.44, 18.57], [-7.95, 0.54, 18.67], [-1.36, 6.09, 18.96], [-5.66, 2.12, 19.13], [1.3, 3.85, 19.92], [-1.17, 5.61, 20.63], [-5.67, 0.28, 21.56], [1.14, 3.37, 21.59], [-7.91, 1.88, 22.01], [-7.1, 6.03, 21.97], [-0.52, 3.14, 22.08], [-6.25, 1.62, 22.5], [-8.09, 4.71, 22.52], [-1.24, 6.46, 23.4], [-6.08, 1.26, 24.24], [-8.27, 2.84, 24.95], [-1.41, 5.94, 25.05], [-0.55, 4.43, 25.3], [-7.23, 1.57, 25.51], [1.97, 5.74, 25.09], [1.13, 4.33, 25.74], [-8.09, 0.09, 25.91], [-6.66, 2.04, 27.11], [-1.42, 1.92, 39.02], [-4.89, 3.26, 38.51], [-3.73, 0.83, 37.59], [0.22, 3.27, 37.07], [-6.95, 4.25, 36.76], [-1.99, 2.15, 35.73], [-3.85, 4.97, 35.16], [-8.66, 2.84, 34.44], [-6.12, 3.9, 33.85], [-3.36, 2.77, 33.18], [-0.78, 3.79, 32.71], [-5.62, 1.66, 31.85], [-7.35, 4.4, 31.31], [-2.44, 2.36, 30.4], [1.36, 6.79, 30.13], [-5.71, 5.96, 29.43], [-4.43, 3.54, 28.63], [0.19, 1.25, 28.29], [-0.18, 5.46, 39.02], [-3.66, 6.8, 38.51], [-2.49, 4.37, 37.59], [1.45, 6.81, 37.07], [-8.18, 0.71, 36.76], [-0.76, 5.69, 35.73], [-5.08, 1.43, 35.16], [-7.43, 6.38, 34.44], [-7.35, 0.35, 33.85], [-2.11, 6.3, 33.22], [-2.02, 0.26, 32.71], [-4.4, 5.24, 31.92], [-8.67, 0.95, 31.32], [-1.26, 5.84, 30.44], [0.23, 3.37, 30.12], [-6.96, 2.08, 29.05], [-3.17, 6.72, 28.55], [-8.08, 4.71, 28.2]], "relaxed_positions_A": [[-3.4, 1.93, 7.06], [-5.37, 4.03, 7.77], [1.49, 7.06, 9.16], [-2.61, 5.78, 8.36], [-4.32, 2.66, 8.21], [-5.11, 6.81, 8.9], [-5.93, 5.26, 8.81], [-0.54, 1.62, 9.22], [-3.53, 3.35, 9.7], [-5.96, 4.8, 10.52], [-3.12, 6.72, 11.11], [-3.77, 2.75, 11.29], [-2.92, 1.22, 11.59], [-2.12, 5.28, 11.75], [-5.35, 2.46, 11.98], [-1.31, 1.0, 12.18], [-3.2, 4.05, 12.32], [-6.1, 5.78, 13.11], [-1.17, 0.46, 13.82], [-3.2, 2.19, 14.61], [-6.29, 5.3, 14.78], [-5.49, 3.77, 15.07], [-2.2, 0.87, 15.17], [-3.02, 5.05, 15.26], [-3.83, 3.52, 15.55], [-5.66, 6.62, 15.73], [-1.17, 1.27, 16.51], [-3.63, 3.04, 17.22], [-5.66, 4.77, 18.01], [-1.36, 0.79, 18.19], [-3.02, 6.34, 18.48], [-4.66, 3.44, 18.57], [-3.02, 0.54, 18.67], [-6.29, 6.09, 18.96], [-0.74, 2.12, 19.13], [-3.63, 3.85, 19.92], [-6.1, 5.61, 20.63], [-0.68, 0.3, 21.43], [-3.8, 3.36, 21.6], [-2.98, 1.84, 21.87], [-2.18, 6.02, 22.0], [-5.44, 3.12, 22.12], [-1.33, 1.61, 22.38], [-3.14, 4.67, 22.54], [-5.9, 6.37, 23.21], [-1.12, 1.1, 24.02], [-3.09, 2.77, 25.08], [-6.14, 5.87, 24.86], [-5.41, 4.35, 25.31], [-1.99, 1.45, 25.5], [-2.99, 5.6, 25.58], [-3.8, 4.06, 26.03], [-3.04, 0.11, 26.01], [-0.83, 1.88, 26.71], [-8.33, 1.93, 7.06], [-0.45, 4.03, 7.77], [-3.44, 7.06, 9.16], [-7.54, 5.78, 8.36], [0.6, 2.66, 8.21], [-0.18, 6.81, 8.9], [-1.0, 5.26, 8.81], [-5.46, 1.62, 9.22], [-8.45, 3.35, 9.7], [-1.03, 4.8, 10.52], [1.8, 6.72, 11.11], [-8.7, 2.75, 11.29], [-7.85, 1.22, 11.59], [-7.05, 5.28, 11.75], [-0.42, 2.46, 11.98], [-6.24, 1.0, 12.18], [-8.13, 4.05, 12.32], [-1.17, 5.78, 13.11], [-6.1, 0.46, 13.82], [-8.13, 2.19, 14.61], [-1.36, 5.3, 14.78], [-0.56, 3.77, 15.07], [-7.13, 0.87, 15.17], [-7.95, 5.05, 15.26], [1.1, 3.52, 15.55], [-0.74, 6.62, 15.73], [-6.1, 1.27, 16.51], [-8.56, 3.04, 17.22], [-0.74, 4.77, 18.01], [-6.29, 0.79, 18.19], [1.91, 6.34, 18.48], [0.26, 3.44, 18.57], [-7.95, 0.54, 18.67], [-1.36, 6.09, 18.96], [-5.66, 2.12, 19.13], [1.3, 3.85, 19.92], [-1.17, 5.61, 20.63], [-5.67, 0.28, 21.53], [1.14, 3.37, 21.6], [-7.9, 1.87, 21.96], [-7.09, 6.04, 21.98], [-0.53, 3.13, 22.06], [-6.26, 1.61, 22.49], [-8.1, 4.72, 22.51], [-1.21, 6.49, 23.37], [-6.06, 1.24, 24.21], [-8.24, 2.85, 24.84], [-1.36, 5.96, 25.04], [-0.52, 4.44, 25.23], [-7.22, 1.59, 25.49], [2.0, 5.72, 25.1], [1.15, 4.3, 25.72], [-8.08, 0.11, 25.87], [-6.71, 2.12, 27.07], [-1.44, 1.86, 39.04], [-4.91, 3.21, 38.53], [-3.74, 0.78, 37.61], [0.2, 3.22, 37.09], [-6.97, 4.2, 36.78], [-2.01, 2.1, 35.76], [-3.87, 4.92, 35.18], [-8.68, 2.79, 34.46], [-6.14, 3.84, 33.87], [-3.38, 2.71, 33.22], [-0.82, 3.74, 32.7], [-5.67, 1.63, 31.9], [-7.46, 4.35, 31.31], [-2.51, 2.29, 30.42], [1.3, 6.82, 30.12], [-5.79, 5.82, 29.46], [-4.44, 3.47, 28.61], [0.26, 1.07, 28.25], [-0.2, 5.41, 39.04], [-3.68, 6.75, 38.53], [-2.51, 4.32, 37.61], [1.43, 6.76, 37.09], [-8.2, 0.66, 36.78], [-0.78, 5.64, 35.76], [-5.1, 1.38, 35.18], [-7.44, 6.33, 34.46], [-7.37, 0.3, 33.87], [-2.14, 6.26, 33.25], [-2.05, 0.2, 32.73], [-4.46, 5.19, 31.96], [-8.69, 0.94, 31.28], [-1.33, 5.85, 30.45], [0.1, 3.31, 30.04], [-6.95, 2.11, 29.04], [-3.26, 6.69, 28.58], [-8.18, 4.75, 28.22]], "largest_force_eV_per_A": 0.075}, "notes_on_the_results": {"warnings": ["The slab of GeO₂ carries a field, by which its levels are put 0.50 eV higher at the interface than in its middle. The values are less sure for that.", "Alone, the slab of GeO₂ has states deep in its gap, as a face that isn't fully reconstructed does. Its bare levels, the dipole and the work may therefore be far from a real surface's, and so may the line-up where the crystals hardly bond.", "TaSb₂ has few states at its Fermi level, which its faces, strain or doping can therefore move, and it's calculated without spin–orbit coupling.", "Alone, the slab of GeO₂ has rearranged, moving an atom of O by 2.0 Å. Its bare levels are that slab's, and the work is measured against it.", "The method joins the film to the table's slab again only where under 0.5 J/m² of work is left, so this joined cell is the search's own, and may not be the lowest. A lower one would have a higher work, and could have another line-up and dipole.", "The comparison with measurements had each search's own bare slabs and joined cell, so it doesn't test a work that is found this way."]}, "run_times": ["structure search with the learned potential PET-MAD and D3 (144 atoms): 404 s on 16 vCPUs (AMD EPYC).", "r²SCAN+rVV10 potentials and edges of a bulk crystal in our DFT code (9 atoms): 4 s on 16 vCPUs (AMD EPYC).", "HSE06 band edges of a bulk crystal in our DFT code (9 atoms): 9 s on 16 vCPUs (AMD EPYC).", "r²SCAN+rVV10 relaxation of a slab in our DFT code, 3 runs (36 to 144 atoms): 44 to 601 s each on 16 vCPUs (Intel Xeon).", "r²SCAN+rVV10 single point of a slab in our DFT code, 2 runs (108 to 144 atoms): 235 to 739 s each on 60 vCPUs (Intel Xeon).", "r²SCAN+rVV10 single point of a slab in our DFT code (36 atoms): 109 s on 16 vCPUs (Intel Xeon).", "r²SCAN+rVV10 single point of the table's slab in our DFT code (108 atoms): 230 s on 60 vCPUs (Intel Xeon).", "HSE06 band edges of GeO₂, at listed points and over the zone, in our DFT code (9 atoms): 12 s on 16 vCPUs (Intel Xeon)."]}